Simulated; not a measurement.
{"formula": "K3MoN3", "space_group": "Cmcm", "property": "effective masses", "method": {"name": "r²SCAN without spin–orbit coupling or phonons, as the bare bands' conductivity masses, averaged over each edge's carriers at 300 K", "program": "The DFT code and BoltzTraP2 26.3.1", "known_error": "We have no test on bands as narrow as its holes', whose masses depend strongly on the functional, and whose real carriers often hop as small polarons, while in our tests the electrons' masses of 12 semiconductors were 8% off HSE06's."}, "notes": ["A carrier's mass is the harmonic mean over directions.", "The distance to the next band is the least at one k-point, among the states within 0.1 eV of the edge.", "Coordinates of k are in the reciprocal axes of the conventional cell.", "The remaining notes are on the crystal's structure and ground state.", "The gap in r²SCAN is typically 20 to 30% too narrow, by our tests."], "caution": "Some of these results are doubtful; see the notes after them.", "structure": {"cell": {"a": 12.079, "b": 7.074, "c": 6.46}, "sites": [["K", "4c", 0, 0.3587, 0.25], ["K", "8e", 0.2346, 0, 0], ["Mo", "4c", 0, 0.8473, 0.25], ["N", "4a", 0, 0, 0], ["N", "8g", 0.1228, 0.7014, 0.25]], "relaxed_in": "r²SCAN", "starting_structure": "a guess, made by putting other elements into another crystal's structure, and relaxing or resizing it with learned potentials"}, "values": {"electron_mass_mₑ": 0.57, "electron_masses_by_direction_mₑ": {"along c": 0.22, "along b": 2.4, "along a": 3.1}, "electron_density_of_states_mass_mₑ": 1.1, "effective_density_of_conduction_states_at_300_K_per_cm3": 2.7e+19, "conduction_bottom_at": "Γ", "distance_to_the_next_conduction_band_eV": 1.2, "hole_mass_mₑ": 5.3, "hole_masses_by_direction_mₑ": {"along c": 3.1, "along b": 5.0, "along a": 22}, "hole_density_of_states_mass_mₑ": 9.9, "effective_density_of_valence_states_at_300_K_per_cm3": 7.8e+20, "valence_top_at": "near k = (0, 0.57, 0)", "distance_to_the_next_valence_band_eV": 0.0}, "ground_state": {"method": "r²SCAN", "program": "dft", "energy_above_hull_meV_per_atom": 0, "magnetic_order": "none"}, "notes_on_the_results": {"notes": ["A check of the slopes at some points suggests that the interpolation makes the holes about 8% too heavy."]}, "run_times": {"this_property": ["r²SCAN single point with band energies, 2 runs (14 atoms, 36 k-points): 12 s (bands at 1 k-point) and 27 s (bands at 45 k-points) on 4 vCPUs (Intel Xeon).", "r²SCAN single point with band energies, 5 runs (14 atoms, 36 k-points): from 7 s (bands at 250 k-points) to 23 s (bands at 320 k-points) on 16 vCPUs, summing to 70 s.", "BoltzTraP2, band interpolation and Boltzmann transport (14 atoms, 5 bands, 759 irreducible k-points): 26 s on 4 vCPUs (AMD EPYC).", "Together these used 23 vCPU-minutes."]}}